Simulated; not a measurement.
{"formula": "YNb3Se6", "space_group": "P6_3/mcm", "property": "effective masses", "method": {"name": "r²SCAN without spin–orbit coupling or phonons, as the bare bands' conductivity masses, averaged over each edge's carriers at 300 K", "program": "The DFT code and BoltzTraP2 26.3.1", "known_error": "In our tests against HSE06 with spin–orbit coupling, r²SCAN's mean masses were 8% off for the electrons of 12 semiconductors and 13% off for the holes of nine, which were mostly too light."}, "notes": ["A carrier's mass is the harmonic mean over directions.", "The distance to the next band is the least at one k-point, among the states within 0.1 eV of the edge."], "caution": "The crystal's structure or ground state is in some doubt; see the notes after the results.", "values": {"electron_mass_mₑ": 0.51, "electron_masses_by_direction_mₑ": {"in the ab plane": 0.59, "along c": 0.39}, "electron_density_of_states_mass_mₑ": 1.0, "effective_density_of_conduction_states_at_300_K_per_cm3": 2.6e+19, "conduction_bottom_at": "M", "distance_to_the_next_conduction_band_eV": 0.4, "hole_mass_mₑ": 0.57, "hole_masses_by_direction_mₑ": {"in the ab plane": 0.64, "along c": 0.47}, "hole_density_of_states_mass_mₑ": 0.56, "effective_density_of_valence_states_at_300_K_per_cm3": 1.1e+19, "valence_top_at": "Γ", "distance_to_the_next_valence_band_eV": 0.08}, "structure": {"cell": {"a": 6.078, "c": 14.319}, "sites": [["Y", "2b", 0, 0, 0], ["Nb", "2a", 0, 0, 0.25], ["Nb", "4c", "1/3", "2/3", 0.25], ["Se", "12k", 0.3394, 0, 0.134]], "relaxed_in": "r²SCAN", "starting_structure": "a guess, made by putting other elements into another crystal's structure, and relaxing or resizing it with learned potentials"}, "ground_state": {"method": "r²SCAN", "program": "dft", "energy_above_hull_meV_per_atom": 0, "magnetic_order": "none"}, "notes_on_the_results": {"notes": ["The remaining notes are on the crystal's structure and ground state.", "In r²SCAN, a gap as narrow as this crystal's is often half the real one, or less."]}, "run_times": {"this_property": ["r²SCAN single point with band energies, 6 runs (20 atoms, 75 k-points): from 15 s (bands at 16 k-points) to 76 s (bands at 320 k-points) on 16 vCPUs (Intel Xeon), summing to 4.5 min.", "BoltzTraP2, band interpolation and Boltzmann transport (20 atoms, 8 bands, 307 irreducible k-points): 10 s on 4 vCPUs (AMD EPYC).", "Together these used 72 vCPU-minutes."]}}